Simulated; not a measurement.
{"series": "Core-level shifts of Ti in monoclinic ZrO₂", "what_changes": "its site, its partner and the charge", "about": "These values are gathered from the members' own records, and the series may have further members that aren't given here. A pair of members is compared in the methods that have both. The methods disagree on it if two put it in opposite orders, each by more than any stated margin, and it's otherwise too close to tell if one is within that margin. Signs are counted likewise. A percentage is null where the mean size is within the margin. Agreement between methods doesn't show that they're right.", "quantities": [{"quantity": "its Ti 2p shift, against the line of Ti_Zr(0) in the same crystal, in eV", "methods_and_checks": ["Each is a ΔSCF shift in VASP, with a whole core hole, on r²SCAN's structure in a cell of 144 sites, and is positive for a higher binding energy. A small v is a vacancy. This method missed its lab check: r²SCAN's shifts of hosts' atoms were a mean 56% off those measured for the same bonds at surfaces, at interfaces and in films, mostly too large at charged defects and too small at neutral ones, and its shifts of guests were 89% off. That of Si–H in silicon had the wrong sign, and no metal's line was checked."], "members": [{"member": "C_O–Ti_Zr(+2)", "note": "The Ti has 6 O at 1.95 to 2.34 Å and 1 C at 1.98 Å. The empty site of O is of kind 2 of 2, which has 3 Zr at 2.05 to 2.16 Å in the perfect crystal.", "r²SCAN": -1.12, "HSE06": -1.53, "PBEsol": -0.93}, {"member": "C_O–Ti_Zr(-2)", "note": "The Ti has 1 C at 1.90 Å and 6 O at 1.98 to 2.56 Å. The site of O that holds C is of kind 1 of 2, which has 4 Zr at 2.15 to 2.27 Å in the perfect crystal.", "r²SCAN": -2.12, "HSE06": -2.42, "PBEsol": -1.95}, {"member": "Ca_Zr–Ti_Zr(-2)", "note": "The Ti has 7 O at 1.79 to 2.66 Å.", "r²SCAN": -0.53, "HSE06": -0.57, "PBEsol": -0.51}, {"member": "F_O–Ti_Zr(+1)", "note": "The Ti has 6 O at 1.88 to 2.29 Å and 1 F at 2.14 Å. The site of O that holds F is of kind 2 of 2, which has 3 Zr at 2.05 to 2.16 Å in the perfect crystal.", "r²SCAN": 0.34, "HSE06": 0.35, "PBEsol": 0.33}, {"member": "Ga_Zr–Ti_Zr(-1)", "note": "The Ti has 7 O at 1.88 to 2.40 Å.", "r²SCAN": -0.3, "HSE06": -0.32, "PBEsol": -0.29}, {"member": "Ge_Zr–Ti_Zr(-2)", "note": "The Ti has 7 O at 1.85 to 2.37 Å. With the hole the far atoms feel only part of the charge that they do of a hole in the perfect crystal (65% in r²SCAN, 52% in HSE06 and 69% in PBEsol). So some charge may have fallen towards that hole, or another final state may lie close by, and this shift is less sure.", "r²SCAN": -1.1, "HSE06": -1.22, "PBEsol": -1.0}, {"member": "Ge_Zr–Ti_Zr(0)", "note": "The Ti has 6 O at 1.84 to 2.31 Å.", "r²SCAN": -0.13, "HSE06": -0.15, "PBEsol": -0.12}, {"member": "Hf_Zr–Ti_Zr(0)", "note": "The Ti has 7 O at 1.88 to 2.34 Å.", "r²SCAN": 0.0, "HSE06": 0.0, "PBEsol": 0.0}, {"member": "La_Zr–Ti_Zr(-1)", "note": "The Ti has 6 O at 1.81 to 2.16 Å.", "r²SCAN": -0.3, "HSE06": -0.3, "PBEsol": -0.29}, {"member": "Mg_Zr–Ti_Zr(-2)", "note": "The Ti has 7 O at 1.80 to 2.39 Å.", "r²SCAN": -0.55, "HSE06": -0.59, "PBEsol": -0.52}, {"member": "Mg_Zr–Ti_Zr(0)", "note": "The Ti has 7 O at 1.81 to 2.47 Å.", "r²SCAN": -0.2, "HSE06": -0.23, "PBEsol": -0.2}, {"member": "N_O–Ti_Zr(+3)", "note": "The Ti has 6 O at 1.91 to 2.54 Å and 1 N at 1.99 Å. The empty site of O is of kind 2 of 2, which has 3 Zr at 2.05 to 2.16 Å in the perfect crystal.", "r²SCAN": -0.01, "HSE06": -0.08, "PBEsol": 0.03}, {"member": "N_O–Ti_Zr(-1)", "note": "The Ti has 1 N at 1.94 Å and 6 O at 1.96 to 2.39 Å. The site of O that holds N is of kind 1 of 2, which has 4 Zr at 2.15 to 2.27 Å in the perfect crystal.", "r²SCAN": -0.88, "HSE06": -0.97, "PBEsol": -0.82}, {"member": "Sc_Zr–Ti_Zr(-1)", "note": "The Ti has 7 O at 1.83 to 2.37 Å.", "r²SCAN": -0.28, "HSE06": -0.3, "PBEsol": -0.26}, {"member": "Si_Zr–Ti_Zr(0)", "note": "The Ti has 7 O at 1.87 to 2.38 Å and 1 Si at 2.87 Å.", "r²SCAN": 0.03, "HSE06": 0.04, "PBEsol": 0.03}, {"member": "Sr_Zr–Ti_Zr(-2)", "note": "The Ti has 6 O at 1.78 to 2.19 Å.", "r²SCAN": -0.57, "HSE06": -0.6, "PBEsol": -0.55}, {"member": "Ti_Zr–F_i(-1)", "note": "The Ti has 7 O at 1.86 to 2.56 Å.", "r²SCAN": -0.29, "HSE06": -0.31, "PBEsol": -0.27}, {"member": "Ti_Zr–O_i(+2)", "note": "The Ti has 8 O at 1.92 to 2.24 Å.", "r²SCAN": 0.56, "HSE06": 0.65, "PBEsol": 0.51}, {"member": "Ti_Zr–O_i(-2)", "note": "The Ti has 7 O at 1.86 to 2.62 Å.", "r²SCAN": -0.56, "HSE06": -0.58, "PBEsol": -0.53}, {"member": "Ti_Zr–O_i(0)", "note": "The Ti has 7 O at 1.88 to 2.35 Å.", "r²SCAN": 0.0, "HSE06": 0.0, "PBEsol": 0.01}, {"member": "Ti_Zr–Y_Zr(-1)", "note": "The Ti has 7 O at 1.82 to 2.54 Å.", "r²SCAN": -0.24, "HSE06": -0.25, "PBEsol": -0.23}, {"member": "Ti_Zr–v_O(+2)", "note": "The Ti has 6 O at 1.89 to 2.27 Å. The empty site of O is of kind 2 of 2, which has 3 Zr at 2.05 to 2.16 Å in the perfect crystal.", "r²SCAN": 0.33, "HSE06": 0.33, "PBEsol": 0.34}], "agreement": {"margin": 0.1, "all methods": {"on_each_member's_sign": {"agree": 18, "disagree": 0, "too_close_to_tell": 4}, "on_each_pair's_order": {"agree": 199, "disagree": 0, "too_close_to_tell": 32}}, "HSE06 against r²SCAN": {"on_each_member's_sign": {"agree": 18, "disagree": 0, "too_close_to_tell": 4}, "on_each_pair's_order": {"agree": 199, "disagree": 0, "too_close_to_tell": 32}, "mean_difference": -0.0514, "mean_absolute_difference_as_percent_of_the_mean_size": 12.9, "mean_absolute_difference_in_changes_between_members_as_percent_of_their_mean_size": 15.2}, "PBEsol against r²SCAN": {"on_each_member's_sign": {"agree": 18, "disagree": 0, "too_close_to_tell": 4}, "on_each_pair's_order": {"agree": 201, "disagree": 0, "too_close_to_tell": 30}, "mean_difference": 0.0318, "mean_absolute_difference_as_percent_of_the_mean_size": 7.9, "mean_absolute_difference_in_changes_between_members_as_percent_of_their_mean_size": 8.4}}}]}